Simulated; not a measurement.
{"formula": "Sr5P3F", "space_group": "P6_3/mcm", "property": "orbital make-up of the electronic states", "method": {"name": "r²SCAN+rVV10, with Löwdin's projections of the states", "program": "our DFT code", "known_error": "In our tests on 61 crystals, our DFT code and VASP agreed within 0.05 eV on a centre and 1 point on a share nine times in ten, but another choice of orbitals often changes a share by 10 to 60% of itself, and typically moves a centre by 0.1 eV, or by 0.3 for an early metal's d and 0.7 for a metal's p."}, "notes": ["Our DFT code projects the states on free atoms' orbitals, made orthogonal by Löwdin's method, and our own script averages over energy, so counts and shares are approximate.", "A shell's centre is the mean energy of the middle 80% of its filled states, over all its element's atoms, and its marks are the means around their 10% and 90% points. Its count includes its share of the bonds, so a formally empty shell has one too.", "What a shell has below the lowest energy that is counted, as in the 2s bands of N, O and F, is left out, so its count can be short.", "Energies are from the valence-band top, and states are counted down to −12 eV. A shell may have gaps between its marks, so its centre is a mean and needn't be a level. Weight in a distant band can pull a mark far out, and the centre too.", "The shares of the highest filled and the lowest empty state are means over any states that are degenerate with them. Those within 0.3 eV can differ, since a flatter band nearby can outweigh that state.", "The rest of the states lies in shells that aren't named, such as most elements' outer s, or in no orbital, as between the atoms. Most metals' empty p shells aren't projected on, so their neighbours' counts and shares take in part of that weight.", "The empty d shell of Sr is projected on for the shares, and not for the counts.", "The d shell of Sr is wide enough to take in part of the neighbours' states, so its weight in the filled states can be too high.", "The remaining notes are on the crystal's structure and ground state.", "The gap in r²SCAN+rVV10 is typically 20 to 30% too narrow, by our tests."], "structure": {"cell": {"a": 8.726, "c": 6.895}, "sites": [["Sr", "4d", "1/3", "2/3", 0], ["Sr", "6g", 0.2471, 0, 0.25], ["P", "6g", 0.6078, 0, 0.25], ["F", "2b", 0, 0, 0]], "relaxed_in": "r²SCAN+rVV10", "starting_structure": "a guess, made by putting other elements into another crystal's structure, and relaxing or resizing it with learned potentials"}, "values": {"filled_shells": {"P 3p": {"electrons_per_atom": 4.9, "centre_eV": -1.83, "lower_mark_eV": -2.8, "upper_mark_eV": -1.1}, "F 2p": {"electrons_per_atom": 5.8, "centre_eV": -6.84, "lower_mark_eV": -7.1, "upper_mark_eV": -6.8}}, "shares_within_0.3_eV_of_the_valence_band_top_percent": {"P 3p": 83, "Sr 4d": 13, "the rest": 4}, "shares_within_0.3_eV_of_the_conduction_band_bottom_percent": {"Sr 4d": 84, "P 3p": 5, "the rest": 10}, "shares_of_the_highest_filled_state_percent": {"P 3p": 93, "Sr 4d": 4, "the rest": 2}, "shares_of_the_lowest_empty_state_percent": {"Sr 4d": 89, "P 3p": 4, "the rest": 7}}, "ground_state": {"method": "r²SCAN+rVV10", "program": "our DFT code", "energy_above_hull_meV_per_atom": 0, "magnetic_order": "none"}, "run_times": {"this_property": ["Our DFT code, r²SCAN+rVV10 single point with density of states, 2 runs (18 atoms, 4×4×4 k-mesh, 8×8×8 k-mesh for the density of states): 22 to 32 s each on 16 vCPUs (AMD EPYC).", "Of these, the runs added for the analysis of the shells (methods run: r²SCAN+rVV10) used 8.5 vCPU-minutes.", "Of these, the runs added for the analysis of the band edges (methods run: r²SCAN+rVV10) used 5.9 vCPU-minutes.", "A calculation may also rest on runs that weren't added for it."]}}